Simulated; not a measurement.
{"property": "how strain changes a point defect's energies", "host": "α-quartz", "formula": "SiO2", "defect": "P on a site of Si", "symbol": "P_Si", "method": "Plane-wave PAW DFT, in a supercell of 144 sites with one k-point away from Γ, Gaussian smearing of 0.01 eV and no symmetry, at 0 K and without vibrations, dispersion or spin–orbit coupling. Each charge starts from its own lowest site, structure and spin, which a search of many sites, rebonded shapes and random moves had found in r²SCAN and HSE06, without strain and with an older build. At the charge -1 the start is instead a lower state that another HSE06 run had found. HSE06 relaxed the atoms to 0.005 eV/Å without strain, and to 0.01 at each strain of the series. DD-r²SCAN and r²SCAN each moved the atoms again, without strain. Each method has its own lattice and elastic constants, and its cutoff's middle is 510 eV in HSE06, 570 eV in DD-r²SCAN and 570 eV in r²SCAN. DD-r²SCAN is a dielectric-dependent global hybrid on r²SCAN, whose 41.7% of exact exchange is the inverse of r²SCAN's optical permittivity. G₀W₀ gives only the slope of the host's gap, on r²SCAN's orbitals and lattice and among 4×4×2 k-points, and warned that its gap or screening isn't converged. Each relaxed cell was searched for lower electronic states. A strained one starts from the unstrained structure and magnetic order, so another form may come lower under strain. Dipoles come from the stress less the perfect supercell's, averaged over the defect's own symmetry. Charged formation energies have Kumagai and Oba's correction, with r²SCAN's static permittivity and its slope in the strain. Their dipoles take the band edge's own slope, in place of the program's estimated offset.", "known_error": "Against measurements, and as a share of their mean size, HSE06 missed the volumes of 12 dopants in Si, Ge, GaAs and diamond by 20% on average, the pressure shifts of 16 levels in Si, Ge, GaAs and InP by 19%, and the traceless dipoles of 6 defects in Si and diamond by 26%, with every clear sign right. Most of those levels' shifts are largely the band's own. No other host was checked, and so no oxide or nitride.", "definitions": "Strain and stress are positive in tension. The conventional cell's a lies along x and its b in the plane of x and y, and tensors are listed as xx, yy, zz, yz, xz and xy. The elastic dipole is minus the formation energy's slope in the strain, with the atoms' chemical potentials fixed. The relaxation volume is that energy's slope in the pressure, where 1 Å³ is 6.24 meV/GPa. It's the crystal's change of volume at a fixed number of sites. An atom's listed neighbours are only its nearest, and may leave out bonds that are over about a tenth longer. A charged defect's values depend on where its electrons go, and have the Fermi level tied to the valence band's top unless they name the conduction band. Where a strain splits either edge, dipoles and slopes take its mean, while the series takes the highest valence state and the lowest conduction one. Under biaxial strain the crystal is a film on the named plane with a free face, and under uniaxial stress a bar along the named direction with free sides, both by linear elasticity. Slopes are for the printed orientation under each equivalent plane or direction. The series takes at each sign the one that lowers the energy most, as if the defect could turn. Each charge is oriented and turned by itself, so the difference of two charges' printed slopes needn't be a level's. The values hold only for the printed form and its copies under the host's symmetry. Any form on an unlike site or along an unlike bond wasn't strained, though it can lie close in energy and have slopes of the other sign.", "notes": ["In this host relaxation volumes, and the slopes that follow from them, can depend on the supercell's size. In r²SCAN a larger supercell changed 5 of 14 tested states' relaxation volumes in this host by 12 to 26%.", "A charged state's volume from the pressure series' energies is rough in this host. A level that involves a strongly relaxed state can depend on the cell. "], "host_crystal": {"space_group": "P3_221", "a_b_c_Å": {"HSE06": [4.982, 4.982, 5.467], "DD-r²SCAN": [4.904, 4.904, 5.392], "r²SCAN": [4.919, 4.919, 5.416]}, "volume_per_atom_Å3": {"HSE06": 13.06, "DD-r²SCAN": 12.48, "r²SCAN": 12.61}, "bulk_modulus_GPa": {"HSE06": 32, "DD-r²SCAN": 36, "r²SCAN": 38}, "elastic_constants_in_HSE06_GPa": {"C11": 87, "C12": -3, "C13": 7, "C14": 20, "C24": -20, "C33": 94, "C44": 55, "C56": 20, "C66": 45}, "band_gap_eV": {"HSE06": 7.7, "DD-r²SCAN": 10.63, "r²SCAN": 6.61}, "gap_under_pressure_meV_per_GPa": {"HSE06": 105.0, "DD-r²SCAN": 129.0, "r²SCAN": 93.1, "G₀W₀": 77.2}, "dipole_to_add_per_unit_charge_for_the_conduction_band_in_HSE06_eV": [3.5, 3.5, 3.0, 0.0, 0.0, 0.0]}, "states": [{"charge": 1, "net_spin_μB": 0, "structure_in_HSE06": {"point_group_within_0.1_Å": "2", "in_words": "One P has 4 O at 1.52 to 1.53 Å, and lies on a site of Si, which in the perfect crystal has 4 neighbours at a mean 1.61 Å.", "nearest_atoms_Å": ["P 0.00 0.00 0.00", "O 1.32 0.27 0.70", "O -0.42 1.29 -0.70", "O -1.04 -0.43 1.03", "O 0.15 -1.11 -1.04"]}, "Bader_charges_and_volumes_in_HSE06": "P +3.96 e and 2.6 Å³; the perfect host's O -1.68 e and 18.2 Å³; the perfect host's Si +3.35 e and 2.7 Å³", "elastic_dipole_eV": {"HSE06": [-3.5, -2.2, -2.3, -0.2, 0.3, 1.1], "DD-r²SCAN": [-3.6, -2.3, -2.2, -0.2, 0.4, 1.1], "r²SCAN": [-3.4, -2.2, -2.0, -0.2, 0.3, 1.0]}, "relaxation_volume_Å3": {"HSE06": -13.5, "DD-r²SCAN": -12.1, "r²SCAN": -10.9}, "relaxation_volume_with_the_Fermi_level_at_the_conduction_band_Å3": {"HSE06": 3.3, "DD-r²SCAN": 8.5, "r²SCAN": 4.0}, "slopes_of_the_formation_energy": {"meV_per_%_of_biaxial_strain": {"(0 0 1)": {"HSE06": 54, "DD-r²SCAN": 55, "r²SCAN": 52}}, "meV_per_%_of_strain_under_uniaxial_stress": {"[1 0 0], [0 1 0]": {"HSE06": 32, "DD-r²SCAN": 30, "r²SCAN": 28}, "[1 1 0]": {"HSE06": 14, "DD-r²SCAN": 11, "r²SCAN": 9}}}}, {"charge": -1, "net_spin_μB": 0, "structure_in_HSE06": {"point_group_within_0.1_Å": "1", "in_words": "One P has 3 O at 1.62 to 1.63 Å, and lies on a site of Si, which in the perfect crystal has 4 neighbours at a mean 1.61 Å. One O lies between the sites, with 2 Si at 1.63 to 1.74 Å. One O lies between the sites, with 1 Si at 1.61 Å and 1 Si at 1.82 Å. A site of O, which in the perfect crystal has 2 neighbours at a mean 1.61 Å, is empty, with 1 Si at 1.20 Å and 1 Si at 1.35 Å from its middle. A site of O, which in the perfect crystal has 2 neighbours at a mean 1.61 Å, is empty, with 1 P at 1.54 Å and 1 Si at 2.04 Å from its middle. The host's other largest moves are Si by 0.51 Å and O by 0.41 Å.", "nearest_atoms_Å": ["O 2.04 -0.36 1.06", "O 0.40 0.05 -0.50", "P -2.56 0.13 -0.65", "Si 0.41 -0.18 1.09", "Si 2.22 0.08 -0.61", "O -3.90 -0.46 0.05", "O -3.15 1.42 -1.44", "O -2.48 -0.93 -1.88"]}, "Bader_charges_and_volumes_in_HSE06": "P +2.41 e and 14.3 Å³; O -1.66 e and 15.7 Å³; O -1.65 e and 16.8 Å³", "elastic_dipole_eV": {"HSE06": [5.6, 1.6, -3.7, 0.3, 1.6, 0.5], "DD-r²SCAN": [5.6, 2.2, -3.8, 0.3, 1.1, 0.2], "r²SCAN": [5.2, 2.2, -3.0, 0.1, 1.0, 0.1]}, "relaxation_volume_Å3": {"HSE06": 7.5, "DD-r²SCAN": 7.7, "r²SCAN": 7.9}, "relaxation_volume_with_the_Fermi_level_at_the_conduction_band_Å3": {"HSE06": -9.3, "DD-r²SCAN": -13.0, "r²SCAN": -7.0}, "slopes_of_the_formation_energy": {"meV_per_%_of_biaxial_strain": {"(0 0 1)": {"HSE06": -77, "DD-r²SCAN": -84, "r²SCAN": -81}}, "meV_per_%_of_strain_under_uniaxial_stress": {"[1 0 0]": {"HSE06": -57, "DD-r²SCAN": -54, "r²SCAN": -51}, "[1 1 0]": {"HSE06": -26, "DD-r²SCAN": -24, "r²SCAN": -23}, "[0 1 0]": {"HSE06": -27, "DD-r²SCAN": -29, "r²SCAN": -28}}}}], "levels": [{"transition": "(+1/-1)", "above_the_valence_band_eV": {"HSE06": 5.87, "DD-r²SCAN": 7.86, "r²SCAN": 5.04}, "growth_of_its_distance_from_the_valence_band_meV_per_GPa": {"HSE06": 66, "DD-r²SCAN": 62, "r²SCAN": 59}, "growth_of_its_distance_from_the_conduction_band_meV_per_GPa": {"HSE06": 40, "DD-r²SCAN": 67, "r²SCAN": 34}}], "agreement_of_the_methods": "Each of the defect's volumes and slopes has 3 methods. Of the 13 that aren't close to zero, they agree on every sign, and their range is a median 12% of the largest size. They agree on the order of the charges' volumes.", "series_in_HSE06": {"hydrostatic_pressure": {"volume_change_%": [-1.5, 0.0, 1.5], "pressure_GPa": [0.52, 0.0, -0.45], "band_gap_eV": [7.754, 7.702, 7.649], "charge_+1": {"change_in_formation_energy_meV": [-40, 0, 44], "the_same_at_the_conduction_band_meV": [12, 0, -10], "mean_distance_from_P_to_its_4_nearest_O_Å": [1.525, 1.525, 1.525]}, "charge_-1": {"change_in_formation_energy_meV": [23, 0, -27], "mean_distance_from_P_to_its_3_nearest_O_Å": [1.62, 1.62, 1.621]}, "(+1/-1)_above_the_valence_band_eV": [5.904, 5.873, 5.837]}, "biaxial_strain_on_(0 0 1)": {"strain_%": [-2.0, -1.0, 0.0, 1.0, 2.0], "stress_GPa": [-1.82, -0.88, 0.0, 0.78, 1.53], "volume_change_per_unit_strain": 1.85, "band_gap_eV": [7.834, 7.768, 7.702, 7.633, 7.55], "rise_of_the_valence_top_beyond_its_mean_slope_meV": [-1, -1, 0, 4, 21], "charge_+1": {"change_in_formation_energy_meV": [-105, -53, 0, 56, 128], "the_same_at_the_conduction_band_meV": [26, 13, 0, -13, -24], "mean_distance_from_P_to_its_4_nearest_O_Å": [1.525, 1.525, 1.525, 1.525, 1.526]}, "charge_-1": {"change_in_formation_energy_meV": [138, 73, 0, -86, -194], "mean_distance_from_P_to_its_3_nearest_O_Å": [1.622, 1.621, 1.62, 1.62, 1.621]}, "(+1/-1)_above_the_valence_band_eV": [5.995, 5.935, 5.873, 5.801, 5.711]}, "uniaxial_stress_along_[1 0 0]_unless_another_is_named": {"strain_%": [-1.0, 0.0, 1.0], "stress_GPa": [-0.8, 0.0, 0.8], "volume_change_per_unit_strain": 0.89, "band_gap_eV": [7.733, 7.702, 7.657], "rise_of_the_valence_top_beyond_its_mean_slope_meV": [0, 0, 13], "charge_+1": {"direction": ["[1 0 0]", null, "[1 1 0]"], "change_in_formation_energy_meV": [-31, 0, 26], "the_same_at_the_conduction_band_meV": [0, 0, -19], "mean_distance_from_P_to_its_4_nearest_O_Å": [1.525, 1.525, 1.525]}, "charge_-1": {"direction": ["[1 1 0]", null, "[1 0 0]"], "change_in_formation_energy_meV": [27, 0, -72], "mean_distance_from_P_to_its_3_nearest_O_Å": [1.621, 1.62, 1.62]}, "(+1/-1)_above_the_valence_band_eV": [5.902, 5.873, 5.823]}}, "run_times": ["HSE06 relaxation and search for lower states of the perfect supercell, in the DFT code (144 atoms): 24 s on one H200.", "HSE06 relaxation and search for lower states, in the DFT code (144 atoms): 28 s on one H200.", "HSE06 relaxations and searches for lower states under strain of the perfect supercell, in the DFT code, 2 runs (144 atoms): 36 to 37 s each on one H100.", "HSE06 relaxations and searches for lower states under strain of the perfect supercell, in the DFT code, 2 runs (144 atoms): 39 to 68 s each on one H200.", "HSE06 relaxations and searches for lower states under strain, in the DFT code (144 atoms): 182 s on one H200.", "HSE06 relaxation and search for lower states, in the DFT code (144 atoms): 32 s on one H100.", "HSE06 relaxations and searches for lower states under strain, in the DFT code (144 atoms): 161 s on one H100.", "DD-r²SCAN relaxation and search for lower states of the perfect supercell, in the DFT code (144 atoms): 47 s on one H200.", "DD-r²SCAN relaxation and search for lower states, in the DFT code (144 atoms): 36 s on one H200.", "DD-r²SCAN relaxation and search for lower states, in the DFT code (144 atoms): 44 s on one H100.", "r²SCAN relaxation and search for lower states of the perfect supercell, in the DFT code (144 atoms): 97 s on 8 vCPUs (AMD EPYC).", "r²SCAN relaxation and search for lower states, in the DFT code, 2 runs (144 atoms): 143 to 146 s each on 8 vCPUs (Intel Xeon)."]}